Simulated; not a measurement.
{"formula": "Fr2AlF6", "space_group": "Fm-3m", "property": "relaxed structure and formation energy", "method": {"name": "r²SCAN", "program": "dft", "known_error": "On oxides and halides in our tests, it missed measured formation enthalpies by 0.07 eV per atom and volumes by 1% on average."}, "notes": ["The values with spin–orbit coupling rest on a further run, with no atom moved and the spins started along c. All the others leave it out.", "The hull is built from a list of measured and predicted phases of these elements, in the same method. Most of those were relaxed by a learned potential and then loosely by DFT, which in a few left the potential's cell as it was.", "The formation energy is relative to bcc Fr (a calculated form, as the solid has never been made), fcc Al and F₂ molecules.", "Our list of phases has no other structure of this formula, so none was compared.", "Nearly all the compounds of Fr from which the hull is built are copies of like elements' compounds, so a missing competing phase is likelier than usual.", "Francium has no stable isotope, so this crystal is radioactive.", "Its gap is called direct or indirect in the zone of the magnetic cell, which is twice as large as the crystal's primitive cell and folds its bands.", "By the formula's charges, its anions' p bands have holes, which r²SCAN tends to spread too far. A real crystal would probably trap those, on single anions or between two, and so have a wider gap.", "With spin–orbit coupling a gap in r²SCAN is usually too narrow, so it needn't be nearer the real one than the gap without.", "r²SCAN can choose the wrong magnetic order, or give one to a crystal that really has none."], "caution": "Some of these results are doubtful; see the notes after them.", "values": {"formation_energy_eV_per_atom": -3.045, "energy_above_hull_meV_per_atom": 40, "band_gap_eV": 0.13, "gap_is_direct": true, "least_direct_gap_eV": 0.13, "density_g_per_cm3": 5.08, "volume_Å3_per_atom": 21.3, "magnetic_order": "antiferromagnetic", "kind_of_order_is_decided_in_this_method": true, "net_moment_μB_per_formula_unit": 0.0, "formation_energy_with_spin_orbit_eV_per_atom": -3.047, "band_gap_with_spin_orbit_eV": null, "dimensions_of_bonding": 3, "is_polar": false, "nearest_neighbours_Å": {"Al–F": 1.8, "Fr–F": 3.27}, "neighbours": {"Fr": "12 F at 3.27 Å [distorted FrF₁₂ cuboctahedron]", "Al": "6 F at 1.80 Å [AlF₆ octahedron]", "F": "1 Al at 1.80 Å and 4 Fr at 3.27 Å"}, "shortest_distances_of_other_pairs_Å": {"Fr–Al": 3.96}, "lowest_mixture_of_other_formulas": [{"formula": "Fr2AlF5", "space_group": "Pmn2_1", "share_of_atoms": 0.444, "formation_energy_eV_per_atom": -3.462, "structure_is_by_analogy": true}, {"formula": "FrAlF4", "space_group": "Pnma", "share_of_atoms": 0.333, "formation_energy_eV_per_atom": -3.622, "structure_is_by_analogy": true}, {"formula": "FrF3", "space_group": "P2_12_12_1", "share_of_atoms": 0.222, "formation_energy_eV_per_atom": -1.526, "structure_is_by_analogy": true}], "energy_above_that_mixture_meV_per_atom": 40}, "structure": {"cell": {"a": 9.153}, "sites": [["Fr", "8c", 0.25, 0.25, 0.25], ["Al", "4a", 0, 0, 0], ["F", "24e", 0.1965, 0, 0]], "relaxed_in": "r²SCAN", "before_relaxation": {"source": "a guess, made by putting other elements into another crystal's structure, with its cell estimated from like compounds, by learned potentials and a fit to DFT's volumes", "space_group": "Fm-3m", "cell": {"a": 9.041}, "sites": [["Fr", "8c", 0.25, 0.25, 0.25], ["Al", "4a", 0, 0, 0], ["F", "24e", 0.2026, 0, 0]]}}, "notes_on_the_results": {"notes": ["A learned potential took the first steps in at least one of the crystal's relaxations, and DFT finished the one that gave this structure. No distortion of lower symmetry was looked for, except any that an order of spins or orbitals brings, so the crystal may be unstable against one.", "The relaxed crystal is itself among the listed phases, one built by analogy with a form of Cs₂AlF₆.", "In its magnetic order, a distortion strains the crystal by up to 0.2%, which is averaged out in the structure that is given.", "With spin–orbit coupling any gap is at most 0.04 eV."]}, "run_times": {"relaxation_and_ground_state": ["The learned potential PET-MAD, first guess at the structure, which DFT may not use (9 atoms): 11 s on 4 vCPUs (Intel Xeon).", "r²SCAN single point, 19 runs: from 5 s (9 atoms, 5×5×5 k-mesh, light settings) to 4.2 min (18 atoms, 256 k-points, spin-polarised) on 4 vCPUs (Intel Xeon), summing to 24 min.", "r²SCAN single point (18 atoms, 256 k-points, spin-polarised): 37 s on 16 vCPUs (Intel Xeon).", "r²SCAN relaxation, 5 runs (spin-polarised): from 57 s (9 atoms, 5×5×5 k-mesh, 5 steps) to 4.8 min (18 atoms, 49 k-points, 3 steps) on 4 vCPUs (Intel Xeon), summing to 12 min.", "r²SCAN relaxation (9 atoms, 6×6×6 k-mesh, spin-polarised, 2 steps): 8 s on 16 vCPUs (AMD EPYC).", "r²SCAN single point with band energies, 3 runs (18 atoms, spin-polarised): from 53 s (32 k-points, bands at 10 k-points) to 3.0 min (108 k-points, bands at 18 k-points) on 4 vCPUs (Intel Xeon), summing to 5.8 min.", "r²SCAN+SOC single point with band energies (18 atoms, 32 k-points, bands at 10 k-points): 16 min on 4 vCPUs (Intel Xeon).", "Together these used 4.1 vCPU-hours."]}}